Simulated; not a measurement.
{"reaction": "Ru(PF3)4 + H2O → RuH(OH)(PF3)4", "what": "Oxidative addition in the gas: the metal inserts into the O–H bond of H2O.", "about": "One reaction of two uncharged molecules in the gas. The first is a precursor for atomic layer or chemical vapour deposition, a fragment of one or the product of its earlier exchanges, and the other a co-reactant, etchant, by-product or radical that it may meet. Such reactions run where doses overlap, and are only analogues of those on a surface. The reaction was listed by rule, so the same pair may react faster in another way, and its molecules may never have been made. Each is taken as a monomer, though some, such as BH3 and many of Al's, dimerise. Formulas show which atoms are joined, and no multiple bonds.", "method": {"program": "PySCF 2.15.1, in Gaussian basis sets with density fitting. Elements beyond Kr have scalar-relativistic core potentials, and lighter ones no relativity.", "search": "The learned potential OrbMol-v2 searched each molecule's shapes, conformers and spins. It sought the path from random guesses with the bonds half made, and by drawing the free molecules together, and followed each saddle down on both sides. Isomers of one complex are taken to interconvert freely.", "structures": "The lowest few forms of each molecule and the lowest path's saddles were relaxed in ωB97X-D3(BJ), in def2-TZVP with def2-SVP on C and H. So were that path's intermediates, and the reactants' complex and the deepest one where the potential binds them by over 34 kJ/mol, in one whole spin. That functional also gave the harmonic vibrations (by finite differences), the dipoles, the Mayer bond orders and the Hirshfeld charges, whose free atoms are spherical, spin-restricted Hartree–Fock ones. A structure that is marked as repeated is ωB97X-V's instead, as are its vibrations.", "energies": "Single points on those structures in def2-TZVPD, with no counterpoise correction. ωB97M-V is the main method, and each molecule has the spin that is lowest in it. Open shells are unrestricted, and so is a singlet saddle, pair's complex or molecule with a partly filled d shell, where ωB97X-D3(BJ) finds that lower. Those states were tested for stability only in that functional, from which the others start. The d⁰ molecules of Cr, Ru and Os were tested too, unless a doubt says otherwise, but are taken as open shells only where all four functionals prefer that by 8 kJ/mol or more, since exact exchange favours it. Other singlet molecules are restricted and untested. r²SCAN has no exact exchange, and usually puts barriers too low. Spin–orbit coupling is left out, but for the levels of free O, OH and halogen atoms, which are from separate first-order PBE0 runs in our DFT code.", "thermal_terms": "Ideal gases at 1 bar, of rigid rotors with unscaled harmonic vibrations, each in one conformer. The entropy of modes under about 100 cm⁻¹ is damped by Grimme's formula. All the methods share these terms.", "rates": "Transition-state theory from the free reactants over each saddle, with Eckart's tunnelling. That is in series with their meeting, as hard spheres 5 Å across, and with the products' parting, by detailed balance with such a meeting (or for a single product, with its falling apart at kT/h). They're forward rates, in the limit of high pressure, with any complex in a steady state. An error of 10 kJ/mol changes one eightfold at 300 °C. The shared entropies' error can be tenfold too, and isn't in the spread."}, "known_errors": ["Against measurements on small molecules, ωB97M-V missed three of our five marks. Its reaction enthalpies are off by 7 kJ/mol on average (8%) in 27 cases with no transition metal, which passed, and by 20 (24%) in 14 with one, which missed. Its 16 rates of abstraction are off threefold on average, which passed. Its 12 other rates are off twentyfold, and their changes between like cases by 106%, which missed. The worst are its only two of transition metals: Ti(NMe2)4 with NH3 is ten million times too slow, for no known reason, and Fe(CO)4 with H2, which changes spin, 20,000 times too fast. Its 20 activation energies are off by 7 kJ/mol (42%), which missed. In that order CCSD(T), which lacks that Ti case, is off by 6%, 16%, elevenfold, eightfold and 21%. Four more cases have no calculated rate. Nearly all the rates are of silanes and germanes, and none is of Mo, W, Ru, Rh or Ir, nor of an exchange between centres, a silylation, an addition to an oxo or a transfer of O.", "In 47 random cases with a rate, most of them small, a separate search from other random starts gave one over ten times higher in 1 (2%), by 300,000 times, and over ten times lower in 2.", "DFT refines only the potential's lowest saddle for a stage, unless that fails. "], "caution": "Some of these results are doubtful; see the notes after them.", "molecules": {"Ru(PF3)4": {"spin": "singlet", "charges_e": ["Ru -0.05"], "dipole_D": 1.68, "symmetry_number": 2}, "H2O": {"spin": "singlet", "reacting_bonds": ["O–H 0.96 Å, order 1.00"], "dipole_D": 2.05, "symmetry_number": 2}, "RuH(OH)(PF3)4": {"repeated": "So it was repeated in ωB97X-V, which gave any structure and vibrations here. ", "spin": "triplet", "reacting_bonds": ["Ru–O 1.98 Å, order 1.03", "Ru–H 1.63 Å, order 0.87"], "charges_e": ["Ru +0.11"], "dipole_D": 1.25, "symmetry_number": 1}}, "the_parted_bond_in_the_product": "O–H 2.97 Å, order 0.00", "reaction_enthalpy_at_298_K_kJ_mol": {"ωB97M-V": 187.3, "PW6B95-D3(BJ)": 199.3, "PBE0-D3(BJ)": 203.8, "r²SCAN-D4": 181.8, "range": "22.0 kJ/mol, 11% of their mean size", "signs": "agree"}, "of_which_zero_point_kJ_mol": -7.8, "reaction_entropy_at_298_K_J_mol_K": -97.5, "ωB97M-V_reaction_free_energy_at_1_bar_kJ_mol": {"100 °C": 225.0, "200 °C": 236.6, "300 °C": 248.1, "400 °C": 259.7}, "paths": [{"whole_spin": "singlet", "tries": 192, "path": "The lowest found. A lower one may exist.", "stages": [{"saddle_between": "the reactants' complex and the product, by descents on the potential, whose saddle is like this one", "imaginary_mode_cm-1": "1393i", "enthalpy_over_the_free_reactants_at_298_K_kJ_mol": {"ωB97M-V": 39.9, "PW6B95-D3(BJ)": 55.9, "PBE0-D3(BJ)": 45.4, "r²SCAN-D4": 21.4, "range": "34.5 kJ/mol, 85% of their mean size", "signs": "agree"}, "of_which_zero_point_kJ_mol": -2.2, "entropy_at_298_K_J_mol_K": -154.4, "parting": ["O–H 1.42 Å, order 0.28"], "forming": ["Ru–O 2.15 Å, order 0.57", "Ru–H 1.67 Å, order 0.59"], "charge_on_the_first_reactants_atoms_e": 0.16, "structure_Å": "Ru 0.00 0.00 0.00; F 2.32 -1.82 -1.52; P 1.84 -1.29 -0.13; F 3.22 -0.77 0.38; F 1.80 -2.64 0.64; F -0.17 2.75 -1.68; P 0.72 1.52 -1.36; F 2.03 2.29 -1.01; F 1.07 1.12 -2.83; F 1.87 1.48 2.29; P 0.42 1.36 1.72; F 0.16 2.89 1.53; F -0.34 1.13 3.04; F -2.17 0.22 -2.44; P -1.31 -0.77 -1.60; F -0.73 -1.58 -2.80; F -2.44 -1.77 -1.17; O -1.12 -1.10 1.46; H -1.49 0.07 0.75; H -1.59 -1.83 1.05"}], "lowest_complexes_found": [{"what": "the reactants' complex", "enthalpy_over_the_free_reactants_at_298_K_kJ_mol": {"ωB97M-V": -82.7, "PW6B95-D3(BJ)": -71.0, "PBE0-D3(BJ)": -75.8, "r²SCAN-D4": -82.3, "range": "11.7 kJ/mol, 15% of their mean size", "signs": "agree"}, "entropy_at_298_K_J_mol_K": -149.8, "parting": ["O–H 0.97 Å, order 0.95"], "forming": ["Ru–O 2.24 Å, order 0.39", "Ru–H 2.74 Å, order 0.00"], "charge_on_the_first_reactants_atoms_e": -0.18}]}, {"whole_spin": "triplet", "tries": 128, "path": "The lowest found, which DFT didn't confirm whole, so it has no rate. A lower one may exist.", "stages": [{"no_saddle_in_DFT": "The potential has one between the reactants' complex and the product. Its run crashed, or ran out of time or memory."}]}], "rates": {"whole_spin": "singlet", "caution": "Some of these results are doubtful; see the notes after them.", "°C": [100, 200, 300, 400], "log10_rate_constant_cm3_per_molecule_and_s": {"ωB97M-V": [-37.9, -32.3, -28.6, -26.0], "PW6B95-D3(BJ)": [-39.6, -33.6, -29.7, -27.0], "PBE0-D3(BJ)": [-40.2, -34.1, -30.1, -27.3], "r²SCAN-D4": [-37.1, -31.7, -28.1, -25.6], "range": [3.1, 2.4, 2.0, 1.7]}, "ωB97M-V_log10_chance_per_collision": [-28.6, -23.1, -19.5, -16.9], "ωB97M-V_limited_at_300_°C_by": "the product's own free energy, as it can't fall apart faster than kT/h, so this is only a ceiling", "ωB97M-V_tunnelling_factor_at_the_highest_saddle": [1.0, 1.0, 1.0, 1.0], "notes_on_the_results": {"caution": ["The triplet path has no rate, and may lie lower."]}}, "doubts": ["A single product has to lose its energy in collisions, so at a reactor's low pressure the rate can be far lower, or the product may fall apart in another way.", "Some of these results are doubtful; see the notes after them."], "notes_on_the_results": {"caution": ["No singlet minimum was found for RuH(OH)(PF3)4. In ωB97X-D3(BJ) every such start rearranged, the best to a form at least 298 kJ/mol lower, in which a new P–O bond has formed. So the values below are for a high-lying triplet, and not for what the pair would really form."], "doubts": ["In ωB97X-D3(BJ) RuH(OH)(PF3)4 has a singlet form at least 298 kJ/mol lower, in which a new P–O bond has formed, so it may not last.", "The rate is the singlet path's, which the products in their lowest spins can reach only by a change of spin. That crossing wasn't calculated, and can make it far slower, unless they can first form in that spin at little cost.", "The triplet path has no rate, and may lie lower."]}, "run_times": ["search over shapes, conformers and spins, with the learned potential OrbMol-v2, 3 runs (3 to 20 atoms): 13 to 103 s each on 4 vCPUs (AMD EPYC, Intel Xeon).", "ωB97X-D3(BJ) relaxations and vibrations, and single points in four functionals, in PySCF, 2 runs (17 to 20 atoms): 16,957 to 23,748 s each on 32 vCPUs (AMD EPYC).", "ωB97X-D3(BJ) relaxations and vibrations, and single points in four functionals, in PySCF (3 atoms): 18 s on 4 vCPUs (AMD EPYC).", "search for a reaction's path, with the learned potential OrbMol-v2, 4 runs (20 atoms): 481 to 769 s each on 16 vCPUs (AMD EPYC, Intel Xeon).", "ωB97X-D3(BJ) saddle search and vibrations, and single points in four functionals, in PySCF (20 atoms): 6,946 s on 32 vCPUs (AMD EPYC).", "ωB97X-D3(BJ) relaxation of a complex, its vibrations, and single points in four functionals, in PySCF (20 atoms): 9,406 s on 32 vCPUs (Intel Xeon).", "a saddle search in PySCF, with no result as it passed its time limit: 60,004 s on 32 vCPUs (AMD EPYC).", "a saddle search in PySCF, with no result as it passed its time limit: 60,004 s on 60 vCPUs (AMD EPYC).", "ωB97X-V relaxations and vibrations, and single points in four functionals, in PySCF (20 atoms): 14,963 s on 32 vCPUs (AMD EPYC)."]}